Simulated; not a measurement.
{"material": "amorphous Si₈₅Mg₁₅ oxynitride with 24% N", "family": "silicate, aluminate and oxynitride glasses", "design": {"Al": 0, "Mg": 15, "Sr": 0, "La": 0, "Y": 0, "Sc": 0, "Ta": 0, "Ti": 0, "nitrogen": 24}, "nominal_atomic_percent": {"Si": 32.05, "Mg": 5.66, "O": 47.34, "N": 14.95}, "method": "One small cell of this glass, which a learned potential quenched from the melt. r²SCAN in the DFT code relaxed the atoms without spin, in a cell whose volume the potential had set, and HSE06 was run on the result. A gap lies between a cell's highest filled and lowest empty levels at Γ, so tail and defect states count. The formation energy is from the elements' crystals and O₂ and N₂ molecules, with no correction. The quench is many orders of magnitude faster than any real melt's, and the glass has no hydrogen or pores, so a deposited film may be denser or lighter. This composition may crystallise, unmix or lose nitrogen when it is really melted.", "check_against_measurements": "None of these values has been checked against measurements.", "atoms_in_the_cell": {"Mg": 5, "N": 12, "O": 39, "Si": 26}, "shows_crystalline_order": false, "formation_energy_ev_per_atom": -2.42, "r2scan_gap_ev": 3.79, "hse06_gap_ev": 4.766, "relaxation": {"converged": true, "steps": 5, "energy_change_ev": -0.085, "largest_force_left_ev_per_angstrom": 0.051}, "structure_from_the_learned_potential": {"cubic_cell_side_angstrom": 10.244, "positions_angstrom": {"Mg": [[10.116, 1.929, 1.783], [9.763, 7.129, 2.436], [6.692, 8.666, 3.071], [4.912, 7.598, 9.466], [8.764, 4.205, 1.297]], "N": [[5.022, 1.122, 0.82], [7.258, 8.213, 5.211], [3.986, 2.004, 5.522], [0.77, 1.149, 3.375], [3.749, 4.712, 4.471], [2.889, 9.895, 2.133], [5.355, 8.665, 1.4], [6.097, 6.012, 8.974], [0.759, 8.493, 3.228], [4.287, 1.439, 8.321], [3.098, 7.758, 0.151], [5.74, 5.815, 6.163]], "O": [[3.894, 3.987, 7.187], [1.96, 8.472, 5.722], [8.298, 2.556, 2.3], [9.256, 2.949, 4.615], [2.44, 4.824, 2.12], [1.598, 6.227, 4.233], [8.136, 6.483, 7.136], [5.106, 0.343, 3.592], [6.839, 1.802, 4.677], [5.068, 3.64, 9.934], [1.868, 2.326, 7.645], [9.128, 8.682, 9.76], [6.913, 4.169, 3.822], [5.678, 0.18, 6.383], [0.644, 6.427, 0.905], [0.519, 0.165, 8.492], [2.052, 5.306, 9.662], [5.731, 9.526, 9.085], [3.862, 8.921, 7.54], [6.778, 1.897, 8.994], [9.387, 2.428, 8.321], [6.116, 6.668, 3.55], [8.366, 8.43, 2.075], [3.561, 2.335, 2.886], [0.974, 7.713, 8.665], [4.547, 7.993, 5.17], [9.217, 8.829, 7.16], [7.748, 4.042, 9.919], [0.356, 3.683, 0.97], [1.648, 3.125, 4.797], [0.16, 1.252, 6.102], [8.486, 5.694, 2.478], [9.833, 7.212, 5.282], [7.339, 4.017, 7.441], [10.239, 10.237, 1.266], [6.198, 5.19, 1.429], [3.572, 7.122, 2.772], [7.516, 0.111, 0.689], [3.22, 6.42, 6.742]], "Si": [[8.553, 7.734, 6.148], [5.942, 9.937, 0.485], [2.899, 5.775, 3.378], [4.101, 0.89, 2.323], [7.885, 3.013, 8.584], [0.419, 1.566, 7.661], [1.184, 9.96, 2.627], [8.829, 9.421, 0.912], [4.907, 10.176, 7.788], [5.235, 2.075, 9.628], [3.446, 2.422, 7.177], [6.934, 5.461, 2.857], [4.133, 5.188, 6.122], [3.378, 7.968, 6.295], [3.659, 8.335, 1.641], [10.109, 8.911, 8.486], [5.977, 7.17, 5.147], [1.411, 4.894, 0.877], [6.199, 4.798, 10.103], [0.994, 7.698, 4.642], [0.403, 2.058, 4.703], [7.827, 2.81, 3.849], [1.757, 6.95, 9.877], [3.214, 3.034, 4.34], [5.41, 1.104, 5.054], [6.822, 5.602, 7.478]]}}, "structure_relaxed_by_dft": {"cubic_cell_side_angstrom": 10.244, "positions_angstrom": {"Mg": [[10.095, 1.924, 1.814], [9.735, 7.12, 2.441], [6.708, 8.619, 3.059], [4.946, 7.585, 9.537], [8.766, 4.186, 1.294]], "N": [[5.022, 1.123, 0.812], [7.276, 8.2, 5.201], [4.012, 2.027, 5.521], [0.754, 1.146, 3.395], [3.739, 4.72, 4.476], [2.886, 9.9, 2.132], [5.353, 8.651, 1.374], [6.115, 6.008, 8.992], [0.746, 8.489, 3.206], [4.306, 1.449, 8.297], [3.091, 7.753, 0.142], [5.735, 5.826, 6.191]], "O": [[3.87, 4.005, 7.199], [1.974, 8.501, 5.687], [8.283, 2.563, 2.317], [9.274, 2.972, 4.621], [2.421, 4.816, 2.126], [1.589, 6.23, 4.225], [8.139, 6.504, 7.153], [5.117, 0.377, 3.582], [6.877, 1.793, 4.697], [5.062, 3.638, 9.914], [1.879, 2.317, 7.647], [9.129, 8.695, 9.754], [6.904, 4.166, 3.861], [5.683, 0.163, 6.357], [0.65, 6.424, 0.919], [0.537, 0.162, 8.497], [2.055, 5.298, 9.669], [5.721, 9.528, 9.075], [3.868, 8.926, 7.511], [6.789, 1.889, 8.988], [9.397, 2.42, 8.334], [6.114, 6.66, 3.547], [8.375, 8.43, 2.061], [3.542, 2.335, 2.886], [0.957, 7.697, 8.672], [4.555, 7.984, 5.142], [9.23, 8.853, 7.152], [7.742, 4.021, 9.925], [0.355, 3.672, 0.963], [1.669, 3.115, 4.831], [0.157, 1.248, 6.107], [8.459, 5.669, 2.466], [9.834, 7.238, 5.271], [7.347, 4.012, 7.441], [10.23, 0.004, 1.269], [6.159, 5.152, 1.444], [3.534, 7.132, 2.756], [7.505, 0.107, 0.697], [3.206, 6.439, 6.721]], "Si": [[8.567, 7.74, 6.156], [5.938, 9.943, 0.481], [2.884, 5.78, 3.37], [4.092, 0.894, 2.323], [7.898, 3.01, 8.582], [0.429, 1.553, 7.657], [1.176, 9.968, 2.642], [8.833, 9.431, 0.909], [4.909, 10.173, 7.766], [5.244, 2.072, 9.622], [3.451, 2.434, 7.163], [6.91, 5.432, 2.864], [4.122, 5.202, 6.132], [3.38, 7.984, 6.263], [3.643, 8.341, 1.627], [10.113, 8.91, 8.485], [5.988, 7.163, 5.157], [1.401, 4.89, 0.873], [6.199, 4.792, 10.112], [0.999, 7.707, 4.628], [0.407, 2.065, 4.715], [7.84, 2.826, 3.871], [1.748, 6.941, 9.879], [3.22, 3.042, 4.338], [5.431, 1.117, 5.048], [6.838, 5.603, 7.493]]}}, "run_times": ["a learned potential's quench at 7 K/ps in LAMMPS, 4 melts to a run, 4 runs (400 to 403 atoms): 3,280 to 4,718 s each on 4 vCPUs (AMD EPYC, Intel Xeon).", "a learned potential's quench of 6 small cells in LAMMPS (80 atoms): 220 s on 4 vCPUs (AMD EPYC).", "r²SCAN relaxation, 6 runs (79 to 82 atoms): 34 to 53 s each on 16 vCPUs (Intel Xeon).", "r²SCAN single point, 6 runs (79 to 82 atoms): 9 to 14 s each on 16 vCPUs (Intel Xeon).", "HSE06 single point, 6 runs (79 to 82 atoms): 18 to 33 s each on 16 vCPUs (AMD EPYC, Intel Xeon)."]}